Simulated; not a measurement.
{"material": "R-3m CaCN₂(01-12) on I-42m Cu₂ZnGeSe₄(001)", "family": "junctions of semiconductors and insulators", "design": {"substrate": "Cu2ZnGeSe4", "film": "CaCN2", "fit": 1}, "method": "One abrupt interface between two stoichiometric slabs in vacuum, at 0 K, with the film strained to the substrate. Indices are on the axes of each space group's standard setting. Each crystal was relaxed beforehand in r²SCAN+rVV10 in VASP. The learned potential PET-MAD ranked its faces and endings, and with D3 chose the arrangement, and but for magnetic metals and some other magnets set the film's thinning and inner displacements and each slab's far face, which DFT holds as they are. r²SCAN+rVV10 in our DFT code (PAW, 480 eV, dipole correction) relaxed up to 6 Å on each side of the interface, and the same atoms of each slab alone, for up to three pairs of endings. The values are those of the pair with the highest work of separation less the cost of its two cuts, which is the potential's less what the bare slabs gain in DFT. Band edges are those of the unstrained bulk crystals in HSE06, plus any spin–orbit shift from r²SCAN in VASP, lined up by the atoms' potentials in each slab's middle, and followed to the interface along any field there.", "check_against_measurements": {"summary": "The valence offsets were compared with published measurements on 103 pairs, whatever face was measured, and the conduction offsets on 40, many of them derived from measured gaps. They were 0.91 and 0.93 eV off (root mean square). Half of the valence offsets were within 0.38 eV, but 19 missed by over 1 eV, and the worst by 3.9 eV. Sorted afterwards, those with a face that is said to be made neutral by a partly filled plane, or with a warning of a field, did no better than predicting no change, and those with a gap of over 6 eV were about 1.2 eV off. The work and the dipole are unchecked. About a fifth of the library was added after this comparison: most of its magnets, ordered alloys and semimetals, every crystal of over 24 atoms, and those with Pr, Nd or a noble gas.", "properties": {"valence offset": {"bar": "missed, with a mean error in a change of 0.92 eV, against a bar of 0.35 and 1.76 for predicting no change", "least_change_taken_as_resolved": "0.95 eV"}, "conduction offset": {"bar": "missed, with a mean error in a change of 0.70 eV, against a bar of 0.35 and 1.42 for predicting no change", "least_change_taken_as_resolved": "0.95 eV"}}}, "warnings": ["Nothing tests how far the two crystals would react in time, or whether this interface could be grown. Other faces, endings or oxygen contents can give very different values."], "caution": "Some of these results are doubtful; see the notes after them.", "substrate": {"formula": "Cu2ZnGeSe4", "space_group": "I-42m", "lattice_lengths_A": [5.562, 5.562, 11.136], "face": "(001)", "cells_in_the_ending": 1, "outer_planes_before_relaxing": "Cu, Se₂ at 1.3 Å, ZnGe at 2.8 Å (the cut goes through a plane of Cu₂, and leaves it partly filled, with Cu)", "on_the_relaxed_bare_face": "each element's outermost atom lies at a depth of 0.0 Å for Cu, 0.2 Å for Se, 1.6 Å for Zn and 1.7 Å for Ge", "hse06_gap_eV": 0.8, "r2scan_rvv10_gap_without_spin_orbit_coupling_eV": 0.11, "spin_orbit_coupling_included": true, "bare_ionisation_energy_eV": 5.18, "bare_electron_affinity_eV": 4.38}, "film": {"formula": "CaCN2", "space_group": "R-3m", "lattice_lengths_A": [3.667, 3.667, 14.834], "face": "(01-12)", "cells_in_the_ending": 1, "outer_planes_before_relaxing": "N, CaC at 0.5 Å, N at 1.0 Å, N at 2.9 Å", "on_the_relaxed_bare_face": "each element's outermost atom lies at a depth of 0.0 Å for N, 0.2 Å for C and 0.3 Å for Ca", "note": "The lattice lengths are the unstrained crystal's, and the bare levels the strained film's.", "hse06_gap_eV": 4.85, "r2scan_rvv10_gap_without_spin_orbit_coupling_eV": 3.92, "spin_orbit_coupling_included": false, "bare_ionisation_energy_eV": 5.37, "bare_electron_affinity_eV": 0.52}, "fit": "3 cells of CaCN₂(01-12) on 2 of Cu₂ZnGeSe₄(001), with [01-1-1] along [100], in 61.9 Å² and 148 atoms; the film is strained by +3.4% and +1.1% in the plane and −1.3% along its normal", "values": {"valence_offset_eV": -1.37, "conduction_offset_eV": 2.69, "work_of_separation_J_per_m2": 0.58, "shortest_distance_across_A": 2.05, "interface_dipole_eV": -1.18, "alignment": "straddling (type I), with the lower conduction edge in Cu₂ZnGeSe₄ and the higher valence edge in Cu₂ZnGeSe₄"}, "standard_errors": {}, "definitions": {"valence_offset_eV": "The film's valence edge less the substrate's.", "conduction_offset_eV": "The film's conduction edge less the substrate's.", "work_of_separation_J_per_m2": "The energy to part the interface into two relaxed slabs, with the film still strained.", "shortest_distance_across_A": "The shortest distance between an atom of the substrate and one of the film.", "interface_dipole_eV": "How far joining raises the film's levels against the substrate's, from where a common vacuum level puts them."}, "search": ["the learned potential PET-MAD, with D3's dispersion, relaxed 32 placings, and has a work of separation of 0.64 J/m² for this one", "Cu₂ZnGeSe₄ ends, before relaxing and in one cell of its face, in Cu, Se₂ at 1.3 Å, ZnGe at 2.8 Å (the cut goes through a plane of Cu₂, and leaves it partly filled, with Cu)", "CaCN₂ ends, before relaxing and in one cell of its face, in N, CaC at 0.5 Å, N at 1.0 Å, N at 2.9 Å"], "other_endings": [], "bonding": "shortest distance across 2.05 Å (N–Cu, the film's atom first); contacts within 1.17 times their covalent radii and 0.7 Å of both atoms' shortest: N–Cu 3.2 per nm² at 2.05–2.08 Å, Ca–Se 3.2 per nm² at 3.13–3.27 Å", "structure": {"cell_A": [[5.562, 0.0, 0.0], [0.0, 11.123, 0.0], [0.0, 0.0, 53.76]], "symbols": "Cu Se Se Zn Ge Se Se Cu Cu Se Se Zn Ge Se Se Cu Cu Se Se Zn Ge Se Se Cu Cu Se Se Zn Ge Se Se Cu Cu Se Se Zn Ge Se Se Cu Cu Se Se Zn Ge Se Se Cu Cu Se Se Zn Ge Se Se Cu Cu Se Se Zn Ge Se Se Cu N Ca C N N Ca C N N Ca C N N Ca C N N Ca C N N Ca C N N Ca C N N Ca C N N Ca C N N Ca C N N Ca C N N Ca C N N Ca C N N Ca C N N Ca C N N Ca C N N Ca C N N Ca C N N Ca C N N Ca C N N Ca C N", "substrate_atoms": 64, "positions_from_the_learned_potential_A": [[2.78, 5.58, 6.7], [1.17, 4.06, 6.89], [4.4, 1.51, 6.89], [2.78, 2.78, 8.3], [5.56, 5.56, 8.36], [4.18, 4.2, 9.8], [1.37, 1.36, 9.8], [5.56, 2.78, 11.14], [2.78, 5.56, 11.14], [4.14, 1.42, 12.48], [1.42, 4.14, 12.48], [5.56, 5.56, 13.92], [2.78, 2.78, 13.92], [1.42, 1.42, 15.36], [4.14, 4.14, 15.36], [2.78, 5.56, 16.71], [5.56, 2.78, 16.71], [1.36, 4.2, 18.05], [4.2, 1.36, 18.05], [2.78, 2.78, 19.49], [5.56, 5.56, 19.49], [4.2, 4.2, 20.93], [1.36, 1.36, 20.93], [5.52, 2.74, 22.28], [2.77, 5.55, 22.29], [4.17, 1.4, 23.7], [1.39, 4.11, 23.59], [0.03, 11.12, 25.21], [2.74, 2.79, 25.06], [1.56, 1.38, 26.6], [4.01, 4.28, 26.42], [0.04, 2.9, 27.39], [2.78, 0.02, 6.7], [1.17, 9.62, 6.89], [4.4, 7.07, 6.89], [2.78, 8.34, 8.3], [5.56, 11.12, 8.36], [4.18, 9.76, 9.8], [1.37, 6.92, 9.8], [5.56, 8.34, 11.14], [2.78, 11.12, 11.14], [4.14, 6.98, 12.48], [1.42, 9.71, 12.48], [5.56, 11.12, 13.92], [2.78, 8.34, 13.92], [1.42, 6.98, 15.36], [4.14, 9.71, 15.36], [2.78, 11.12, 16.71], [5.56, 8.34, 16.71], [1.36, 9.76, 18.05], [4.2, 6.92, 18.05], [2.78, 8.34, 19.49], [5.56, 11.12, 19.49], [4.2, 9.76, 20.93], [1.36, 6.92, 20.93], [0.04, 8.38, 22.27], [2.8, 0.02, 22.31], [4.16, 7.01, 23.57], [1.4, 9.74, 23.65], [0.02, 5.59, 25.03], [2.78, 8.32, 25.02], [1.58, 6.85, 26.42], [4.03, 9.7, 26.53], [5.35, 8.01, 27.37], [4.93, 7.11, 47.06], [0.89, 8.96, 46.74], [3.73, 7.1, 46.82], [2.52, 7.1, 46.54], [0.83, 8.95, 44.33], [2.45, 7.1, 44.02], [5.23, 8.95, 43.95], [4.06, 5.25, 43.57], [2.19, 7.06, 41.57], [3.84, 9.01, 41.1], [1.06, 7.15, 41.1], [5.48, 7.25, 40.64], [3.49, 8.91, 38.69], [5.13, 7.16, 38.22], [2.35, 9.01, 38.22], [1.22, 5.4, 37.76], [4.78, 7.06, 35.81], [0.86, 9.01, 35.34], [3.64, 7.15, 35.34], [2.51, 7.25, 34.88], [0.63, 9.05, 32.86], [2.28, 7.21, 32.46], [5.04, 9.06, 32.45], [3.91, 5.38, 31.98], [2.07, 7.19, 29.97], [3.67, 9.14, 29.64], [0.9, 7.23, 29.61], [5.28, 7.27, 29.23], [4.93, 3.4, 47.06], [0.89, 5.25, 46.74], [3.73, 3.4, 46.82], [2.52, 3.39, 46.54], [0.83, 5.25, 44.33], [2.45, 3.39, 44.02], [5.23, 5.25, 43.95], [4.06, 1.54, 43.57], [2.19, 3.35, 41.57], [3.84, 5.31, 41.1], [1.06, 3.45, 41.1], [5.48, 3.54, 40.64], [3.49, 5.21, 38.69], [5.13, 3.45, 38.22], [2.35, 5.3, 38.22], [1.22, 1.69, 37.76], [4.78, 3.35, 35.81], [0.86, 5.31, 35.34], [3.64, 3.45, 35.34], [2.51, 3.54, 34.88], [0.65, 5.35, 32.85], [2.3, 3.51, 32.47], [5.06, 5.37, 32.41], [3.88, 1.67, 32.05], [2.16, 3.53, 29.97], [3.72, 5.37, 29.55], [0.97, 3.5, 29.65], [5.34, 3.47, 29.33], [4.93, 10.81, 47.06], [0.89, 1.54, 46.74], [3.73, 10.81, 46.82], [2.52, 10.81, 46.54], [0.83, 1.54, 44.33], [2.45, 10.81, 44.02], [5.23, 1.54, 43.95], [4.06, 8.96, 43.57], [2.19, 10.77, 41.57], [3.84, 1.6, 41.1], [1.06, 10.86, 41.1], [5.48, 10.96, 40.64], [3.49, 1.5, 38.69], [5.13, 10.87, 38.22], [2.35, 1.59, 38.22], [1.22, 9.11, 37.76], [4.78, 10.77, 35.81], [0.86, 1.6, 35.34], [3.64, 10.86, 35.34], [2.51, 10.96, 34.88], [0.64, 1.67, 32.85], [2.26, 10.93, 32.45], [5.05, 1.66, 32.45], [3.87, 9.07, 32.05], [2.08, 10.93, 29.96], [3.69, 1.6, 29.64], [0.88, 10.94, 29.67], [5.25, 10.94, 29.41]], "relaxed_positions_A": [[2.78, 5.58, 6.7], [1.17, 4.06, 6.89], [4.4, 1.51, 6.89], [2.78, 2.78, 8.3], [5.56, 5.56, 8.36], [4.18, 4.2, 9.8], [1.37, 1.36, 9.8], [5.56, 2.78, 11.14], [2.78, 5.56, 11.14], [4.14, 1.42, 12.48], [1.42, 4.14, 12.48], [5.56, 5.56, 13.92], [2.78, 2.78, 13.92], [1.42, 1.42, 15.36], [4.14, 4.14, 15.36], [2.78, 5.56, 16.71], [5.56, 2.78, 16.71], [1.36, 4.2, 18.05], [4.2, 1.36, 18.05], [2.78, 2.78, 19.49], [5.56, 5.56, 19.49], [4.2, 4.2, 20.93], [1.36, 1.36, 20.93], [5.52, 2.74, 22.26], [2.78, 5.56, 22.28], [4.17, 1.39, 23.69], [1.39, 4.11, 23.57], [0.04, 11.13, 25.22], [2.75, 2.79, 25.05], [1.58, 1.4, 26.63], [4.0, 4.31, 26.41], [0.04, 2.95, 27.35], [2.78, 0.02, 6.7], [1.17, 9.62, 6.89], [4.4, 7.07, 6.89], [2.78, 8.34, 8.3], [5.56, 11.12, 8.36], [4.18, 9.76, 9.8], [1.37, 6.92, 9.8], [5.56, 8.34, 11.14], [2.78, 11.12, 11.14], [4.14, 6.98, 12.48], [1.42, 9.71, 12.48], [5.56, 11.12, 13.92], [2.78, 8.34, 13.92], [1.42, 6.98, 15.36], [4.14, 9.71, 15.36], [2.78, 11.12, 16.71], [5.56, 8.34, 16.71], [1.36, 9.76, 18.05], [4.2, 6.92, 18.05], [2.78, 8.34, 19.49], [5.56, 11.12, 19.49], [4.2, 9.76, 20.93], [1.36, 6.92, 20.93], [0.04, 8.39, 22.26], [2.8, 0.02, 22.3], [4.16, 7.01, 23.55], [1.4, 9.75, 23.65], [0.02, 5.6, 25.0], [2.79, 8.34, 25.01], [1.6, 6.84, 26.41], [4.04, 9.7, 26.55], [5.39, 8.0, 27.33], [4.88, 7.11, 46.97], [0.85, 8.96, 46.65], [3.69, 7.11, 46.73], [2.48, 7.11, 46.45], [0.79, 8.96, 44.24], [2.41, 7.11, 43.93], [5.19, 8.96, 43.87], [4.02, 5.26, 43.48], [2.15, 7.06, 41.48], [3.8, 9.02, 41.02], [1.02, 7.16, 41.02], [5.44, 7.26, 40.55], [3.45, 8.92, 38.6], [5.09, 7.16, 38.14], [2.31, 9.01, 38.14], [1.17, 5.4, 37.67], [4.74, 7.06, 35.72], [0.82, 9.02, 35.26], [3.6, 7.16, 35.26], [2.47, 7.26, 34.79], [0.62, 9.05, 32.8], [2.25, 7.2, 32.39], [5.01, 9.05, 32.42], [3.88, 5.37, 31.96], [2.08, 7.17, 29.94], [3.68, 9.11, 29.6], [0.91, 7.22, 29.6], [5.28, 7.27, 29.24], [4.88, 3.4, 46.97], [0.85, 5.26, 46.65], [3.69, 3.4, 46.73], [2.48, 3.4, 46.45], [0.79, 5.25, 44.24], [2.41, 3.4, 43.93], [5.19, 5.25, 43.87], [4.02, 1.55, 43.48], [2.15, 3.36, 41.48], [3.8, 5.31, 41.02], [1.02, 3.45, 41.02], [5.44, 3.55, 40.55], [3.45, 5.21, 38.6], [5.09, 3.46, 38.14], [2.31, 5.3, 38.14], [1.17, 1.69, 37.67], [4.74, 3.36, 35.72], [0.82, 5.31, 35.26], [3.6, 3.45, 35.26], [2.47, 3.55, 34.79], [0.63, 5.34, 32.79], [2.27, 3.5, 32.39], [5.04, 5.36, 32.38], [3.85, 1.65, 32.02], [2.19, 3.52, 29.94], [3.75, 5.35, 29.51], [1.0, 3.48, 29.65], [5.36, 3.45, 29.35], [4.88, 10.82, 46.97], [0.85, 1.55, 46.65], [3.69, 10.81, 46.73], [2.48, 10.81, 46.45], [0.79, 1.54, 44.24], [2.41, 10.81, 43.93], [5.19, 1.54, 43.87], [4.02, 8.96, 43.48], [2.15, 10.77, 41.48], [3.8, 1.6, 41.02], [1.02, 10.87, 41.02], [5.44, 10.96, 40.55], [3.45, 1.5, 38.6], [5.09, 10.87, 38.14], [2.31, 1.6, 38.14], [1.17, 9.11, 37.67], [4.74, 10.77, 35.72], [0.82, 1.6, 35.26], [3.6, 10.87, 35.26], [2.47, 10.96, 34.79], [0.63, 1.66, 32.79], [2.23, 10.92, 32.38], [5.02, 1.66, 32.41], [3.84, 9.05, 32.04], [2.1, 10.92, 29.94], [3.7, 1.6, 29.58], [0.89, 10.92, 29.69], [5.25, 10.92, 29.46]], "largest_force_eV_per_A": 0.047}, "notes_on_the_results": {"known_limit": "Our DFT code often warns that a k-mesh, which is shifted off Γ, lacks the crystal's symmetry. For 107 bulk crystals with that warning, the HSE06 gaps were within 0.1 eV of VASP's. Its effect on the slabs is untested. ", "warnings": ["Cu₂ZnGeSe₄'s bare levels, and so the dipole, are those of its partly filled plane, and may be far from a real surface's. So may the line-up, where the crystals hardly bond.", "In the slab of CaCN₂, the elements' potentials have shifted from the bulk's by amounts that differ by 0.34 eV, and their mean places its edges."]}, "run_times": ["structure search with the learned potential PET-MAD and D3 (148 atoms): 321 s on 16 vCPUs (Intel Xeon).", "r²SCAN+rVV10 potentials and edges of a bulk crystal in our DFT code, 2 runs (4 to 8 atoms): 5 to 9 s each on 16 vCPUs (AMD EPYC, Intel Xeon).", "HSE06 band edges of a bulk crystal in our DFT code, 2 runs (4 to 8 atoms): 8 to 12 s each on 16 vCPUs (AMD EPYC, Intel Xeon).", "r²SCAN+rVV10 relaxation of a slab in our DFT code, 3 runs (64 to 148 atoms): 108 to 990 s each on 16 vCPUs (AMD EPYC, Intel Xeon).", "r²SCAN+rVV10 single point of a slab in our DFT code, 3 runs (64 to 148 atoms): 37 to 253 s each on 16 vCPUs (AMD EPYC)."]}